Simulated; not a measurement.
{"series": "Adsorption of MoF6 on bare oxides, beyond DFT", "what_changes": "the oxide", "about": "These values are gathered from the members' own records, and the series may have further members that aren't given here. A pair of members is compared in the methods that have both. The methods disagree on it if two put it in opposite orders, each by more than any stated margin, and it's otherwise too close to tell if one is within that margin. Signs are counted likewise. A percentage is null where the mean size is within the margin. Agreement between methods doesn't show that they're right.", "quantities": [{"quantity": "adsorption energy, in eV", "methods_and_checks": ["Plane-wave PAW DFT, with one adsorbate in a periodic slab's cell. A learned potential proposed the poses, r²SCAN+rVV10 relaxed the best, and the other functionals took its lowest structure, which they relaxed again on metals and left as it was elsewhere, so another form may be lower in them. Each value is for the lowest structure found in which the adsorbate stays whole, counted from the clean slab and the free adsorbate, and is negative for binding. A member that reacted in every start, or in effect in its lowest structure, is missing. Reactions weren't searched for and no barrier was calculated, so a member with no remark on a lower product may be only metastable too. Members can also differ in their cell, as each one's coverage shows, and unlike surfaces in their slab's thickness and in how fully they're ended. The methods beyond DFT are single points on r²SCAN+rVV10's structures. The RPA takes the whole slab and PBEsol's orbitals, and rSE adds renormalised single excitations. A CCSD(T)-corrected value is RPA+rSE's on the slab, or failing that r²SCAN+rVV10's, plus CCSD(T)'s difference from it on a capped cluster."], "members": [{"member": "bare α-Al₂O₃(0001)", "note": "0.7 per nm²; Mo bonded to the surface's O at 1.83 Å, with 1 Mo–F bond much stretched, with 1 Al–O bond of the slab opened; the search also met a lower product of a reaction, at -4.06 eV in r²SCAN+rVV10; in r²SCAN+rVV10 its class is unchecked against measurements; its own record has a doubt; in RPA+rSE its class is unchecked against measurements", "RPA+rSE": -2.02, "RPA": -2.05, "r²SCAN+rVV10": -2.32, "rev-vdW-DF2": -2.02, "RPBE-D3": -1.96, "HSE06-D3": -2.11, "ωB97M-V": -2.19}, {"member": "bare anatase TiO₂(101)", "note": "0.9 per nm²; Mo bonded to the surface's O at 2.07 Å; the search also met a lower product of a reaction, at -2.15 eV in r²SCAN+rVV10; in r²SCAN+rVV10 its class is unchecked against measurements; in RPA+rSE its class is unchecked against measurements; a value beyond DFT has a doubt", "RPA+rSE": -0.77, "RPA": -0.39, "r²SCAN+rVV10": -0.65, "rev-vdW-DF2": -0.25, "RPBE-D3": -0.05, "HSE06-D3": -0.46, "ωB97M-V": -0.53}, {"member": "bare monoclinic HfO₂(-111)", "note": "0.8 per nm²; Mo bonded to the surface's O at 1.84 Å; the search also met a lower product of a reaction, at -3.42 eV in r²SCAN+rVV10; in r²SCAN+rVV10 its class is unchecked against measurements; in RPA+rSE its class is unchecked against measurements", "RPA+rSE": -2.37, "RPA": -2.5, "r²SCAN+rVV10": -2.81, "rev-vdW-DF2": -2.1, "RPBE-D3": -1.64, "HSE06-D3": -2.67, "ωB97M-V": -2.73}], "agreement": {"margin": 0.05, "all methods": {"on_each_member's_sign": {"agree": 2, "disagree": 0, "too_close_to_tell": 1}, "on_each_pair's_order": {"agree": 2, "disagree": 1}}, "RPA against RPA+rSE": {"on_each_member's_sign": {"agree": 3, "disagree": 0}, "on_each_pair's_order": {"agree": 3, "disagree": 0}, "mean_difference": 0.0733, "mean_absolute_difference_as_percent_of_the_mean_size": 10.5, "mean_absolute_difference_in_changes_between_members_as_percent_of_their_mean_size": 31.9}, "r²SCAN+rVV10 against RPA+rSE": {"on_each_member's_sign": {"agree": 3, "disagree": 0}, "on_each_pair's_order": {"agree": 3, "disagree": 0}, "mean_difference": -0.207, "mean_absolute_difference_as_percent_of_the_mean_size": 16.7, "mean_absolute_difference_in_changes_between_members_as_percent_of_their_mean_size": 35.0}, "rev-vdW-DF2 against RPA+rSE": {"on_each_member's_sign": {"agree": 3, "disagree": 0}, "on_each_pair's_order": {"agree": 3, "disagree": 0}, "mean_difference": 0.263, "mean_absolute_difference_as_percent_of_the_mean_size": 15.3, "mean_absolute_difference_in_changes_between_members_as_percent_of_their_mean_size": 32.5}, "RPBE-D3 against RPA+rSE": {"on_each_member's_sign": {"agree": 2, "disagree": 0, "too_close_to_tell": 1}, "on_each_pair's_order": {"agree": 2, "disagree": 1}, "mean_difference": 0.503, "mean_absolute_difference_as_percent_of_the_mean_size": 29.3, "mean_absolute_difference_in_changes_between_members_as_percent_of_their_mean_size": 41.9}, "HSE06-D3 against RPA+rSE": {"on_each_member's_sign": {"agree": 3, "disagree": 0}, "on_each_pair's_order": {"agree": 3, "disagree": 0}, "mean_difference": -0.0267, "mean_absolute_difference_as_percent_of_the_mean_size": 13.6, "mean_absolute_difference_in_changes_between_members_as_percent_of_their_mean_size": 38.1}, "ωB97M-V against RPA+rSE": {"on_each_member's_sign": {"agree": 3, "disagree": 0}, "on_each_pair's_order": {"agree": 3, "disagree": 0}, "mean_difference": -0.0967, "mean_absolute_difference_as_percent_of_the_mean_size": 14.9, "mean_absolute_difference_in_changes_between_members_as_percent_of_their_mean_size": 37.5}}}]}